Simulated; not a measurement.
{"material": "P6/mmm YCo₅(0001) on P6₃mc CdS(0001)A", "family": "metals on semiconductors and insulators", "design": {"substrate": "CdS", "film": "YCo5", "fit": 1}, "method": "One abrupt interface between two stoichiometric slabs in vacuum, at 0 K, with the film strained to the substrate. Indices are on the axes of each space group's standard setting. Each crystal was relaxed beforehand in r²SCAN+rVV10 in VASP. The learned potential PET-MAD ranked its faces and endings, and with D3 chose the arrangement, and but for magnetic metals and some other magnets set the film's thinning and inner displacements and each slab's far face, which DFT holds as they are. r²SCAN+rVV10 in our DFT code (PAW, 480 eV, dipole correction) relaxed up to 6 Å on each side of the interface, and the same atoms of each slab alone, for up to three pairs of endings. The values are those of the pair with the highest work of separation less the cost of its two cuts, which is the potential's less what the bare slabs gain in DFT. Band edges are those of the unstrained bulk crystals in HSE06, plus any spin–orbit shift from r²SCAN in VASP, lined up by the atoms' potentials in each slab's middle, and followed to the interface along any field there.", "check_against_measurements": {"summary": "The barriers were compared with published measurements on 249 pairs, whatever face was measured and with a pair's two barriers related by its measured gap, and were 0.45 eV off for electrons and 0.53 for holes (root mean square), with the largest misses on wide gaps. Their differences between two substrates under one metal beat predicting none, though for electrons only narrowly without the gaps of over 5 eV, but those between two metals on one substrate didn't: they were 0.44 eV off against 0.38, though 70% of those measured at 0.2 eV or more had the right sign. The works were compared with those of 62 pairs, mostly from liquid drops on ceramics or glass and then raised by 28% (the median by which the solid metals' calculated surface energies exceed their liquids' measured surface tensions), and were 0.76 J/m² too high on average, most of all on nitrides, SiC and diamond, and their differences were worse than predicting none (1.04 against 0.54 J/m²). The dipole is unchecked. Where two metals' barriers were calculated to differ by 0.65 eV or more, the measured difference was typically a third of that, so a ranking of metals is the calculation's, and may not hold in real contacts. The 25 electron barriers that were calculated at 0.6 eV or less, with 1.5 eV or more for holes, were 0.5 eV too low on average. About a fifth of the library was added after this comparison: most of its magnets, ordered alloys and semimetals, every crystal of over 24 atoms, and those with Pr, Nd or a noble gas. Eleven electron barriers with those metals, seven of them Cr's, were then 0.77 eV off, or 0.43 without Cr on BN, which was 2.2 eV too low. Three more were stopped unfinished.", "properties": {"electron barrier": {"bar": "missed, with an error in a change of substrate of 0.63 eV, against a bar of 0.40 and 1.31 for predicting no change", "least_change_taken_as_resolved": "0.65 eV"}, "hole barrier": {"bar": "missed, with an error in a change of substrate of 0.80 eV, against a bar of 0.40 and 1.71 for predicting no change", "least_change_taken_as_resolved": "0.8 eV"}}, "failed": {"a barrier's change between two metals on one substrate": "an error of 0.44 eV, against a bar of 0.40 and 0.38 for predicting no change", "work of separation": "an error in a change of 1.04 J/m², against a bar of 0.45 and 0.54 for predicting no change"}}, "known_limit": "Against measurements of liquid metals on crystals with a gap, this method's works of separation did worse than predicting no change. They are those of ideal, clean faces, and can be many times the measured ones, above all on diamond, SiC and nitrides.", "warnings": ["r²SCAN often makes a magnetic metal's moments too large, as it may YCo₅'s.", "Nothing tests how far the two crystals would react in time, or whether this interface could be grown. Other faces, endings or oxygen contents can give very different values."], "caution": "Some of these results are doubtful; see the notes after them.", "substrate": {"formula": "CdS", "space_group": "P6_3mc", "lattice_lengths_A": [4.149, 4.149, 6.761], "face": "(0001)A", "cells_in_the_ending": 4, "outer_planes_before_relaxing": "S, Cd₄ at 2.5 Å", "on_the_relaxed_bare_face": "each element's outermost atom lies at a depth of 0.0 Å for S and 1.5 Å for Cd", "hse06_gap_eV": 2.19, "r2scan_rvv10_gap_without_spin_orbit_coupling_eV": 1.59, "spin_orbit_coupling_included": true, "bare_ionisation_energy_eV": 6.66, "bare_electron_affinity_eV": 4.47}, "film": {"formula": "YCo5", "space_group": "P6/mmm", "lattice_lengths_A": [4.921, 4.921, 3.888], "face": "(0001)", "cells_in_the_ending": 1, "outer_planes_before_relaxing": "Co₃, YCo₂ at 1.9 Å", "on_the_relaxed_bare_face": "each element's outermost atom lies at a depth of 0.0 Å for Co and 1.9 Å for Y", "note": "The lattice lengths are the unstrained crystal's, and the bare levels the strained film's.", "bare_work_function_eV": 4.68}, "fit": "3 cells of YCo₅(0001) on 4 of CdS(0001)A, with [01-10] along [11-20], in 59.6 Å² and 110 atoms; the film is strained by −2.6% and −2.6% in the plane and +2.9% along its normal", "values": {"electron_barrier_eV": 0.76, "hole_barrier_eV": 1.43, "work_of_separation_J_per_m2": 2.0, "shortest_distance_across_A": 2.42, "interface_dipole_eV": -0.54}, "standard_errors": {"work_of_separation_J_per_m2": 0.05, "electron_barrier_eV": 0.47, "hole_barrier_eV": 0.47, "interface_dipole_eV": 0.44, "shortest_distance_across_A": 0.09}, "definitions": {"electron_barrier_eV": "The substrate's conduction edge less the Fermi level.", "hole_barrier_eV": "The Fermi level less the substrate's valence edge.", "work_of_separation_J_per_m2": "The energy to part the interface into two relaxed slabs, with the film still strained.", "shortest_distance_across_A": "The shortest distance between an atom of the substrate and one of the film.", "interface_dipole_eV": "How far joining raises the film's levels against the substrate's, from where a common vacuum level puts them.", "standard_errors": "Rough allowances for tied endings, a field in a slab, charge in r²SCAN's bands or a semimetal's gap on the k-mesh. They aren't statistical, and leave out the method's own error."}, "search": ["the learned potential PET-MAD, with D3's dispersion, relaxed 32 placings of 4 pairs of endings, and has a work of separation of 1.93 J/m² for this one", "CdS(0001)A is made neutral by a partly filled outer plane, and ends, before relaxing and in 4 cells of its face, in S, Cd₄ at 2.5 Å", "YCo₅ ends, before relaxing and in one cell of its face, in Co₃, YCo₂ at 1.9 Å", "the potential has no spin, and was given Ni in place of Co", "in the search, magnetic YCo₅ kept its bulk's structure throughout"], "other_endings": ["in the same DFT with CdS ending in Cd₃, S₄ at 0.8 Å and YCo₅ ending in YCo₂, Co₃ at 1.9 Å, which ranks 0.07 J/m² behind: electron barrier −0.18 eV, hole barrier 2.37 eV, dipole +0.33 eV and work of separation 1.90 J/m², with a bare ionisation energy of 6.08 eV for CdS, a bare work function of 4.04 eV for YCo₅ and Co–Cd nearest across (its joined cell's furthest atom, of S, moved 1.10 Å; less sure, for charge in r²SCAN's own bands, a negative barrier and the start of a reaction or of mixing)", "in the same DFT with CdS ending in Cd₃, S₄ at 0.8 Å, which ranks 0.17 J/m² behind: electron barrier 0.01 eV, hole barrier 2.18 eV, dipole +0.78 eV and work of separation 1.80 J/m², with a bare ionisation energy of 6.08 eV for CdS and Co–S nearest across (its joined cell's furthest atom, of Cd, moved 1.41 Å; less sure, for charge in r²SCAN's own bands and a rearranged joined cell)", "another pair of endings ties with the first, in this ranking or in the potential's alone, so its values could have come first"], "bonding": "shortest distance across 2.42 Å (Co–S, the film's atom first); contacts within 1.17 times their covalent radii and 0.7 Å of both atoms' shortest: Co–S 10.1 per nm² at 2.42–2.51 Å, Co–Cd 15.1 per nm² at 2.68–3.12 Å, Y–S 1.7 per nm² at 2.74 Å", "magnetism": ["bulk YCo₅ is ferromagnetic, with 0.5 µB on Y (opposed) and 1.7 to 1.8 µB on Co and 7.8 µB for each formula unit, which came lowest from 10 collinear starts in VASP's r²SCAN before it was relaxed, by 117 meV for each magnetic atom; longer and non-collinear orders weren't tried, and the real crystal's may differ", "in our DFT code's spheres, which differ from VASP's, its magnetic atoms nearest the interface have 1.8 to 2.0 µB on Co, against 1.9 to 2.0 µB on Co at the bare face; inside the slab they have 1.7 to 1.8 µB on Co", "with spins started as in the bulk, the joined cell has 73.0 µB, and its parts 72.1"], "moments_of_the_structures_atoms_bohr_magnetons": [0.0, 0.0, 0.0, 0.0, 0.0, 0.0, 0.0, 0.0, 0.0, 0.0, 0.0, 0.0, 0.0, 0.0, 0.0, 0.0, 0.0, 0.0, 0.0, 0.0, 0.0, 0.0, 0.0, 0.0, 0.0, 0.0, 0.0, 0.0, 0.0, -0.0, 0.0, 0.0, 0.0, 0.0, 0.0, 0.0, 0.0, 0.0, -0.0, 0.0, 0.0, 0.0, -0.0, -0.0, 0.0, 0.0, 0.0, -0.02, 0.0, 0.01, 0.0, -0.02, -0.02, -0.0, -0.0, 0.11, -0.23, 1.85, 1.85, 1.87, 1.87, 1.86, -0.24, 1.74, 1.75, 1.83, 1.84, 1.87, -0.19, 1.8, 1.79, 1.88, 1.84, 2.02, -0.23, 1.85, 1.85, 1.86, 1.86, 1.86, -0.23, 1.74, 1.74, 1.85, 1.85, 1.85, -0.2, 1.77, 1.79, 1.99, 1.99, 1.98, -0.23, 1.85, 1.85, 1.86, 1.86, 1.87, -0.23, 1.74, 1.75, 1.85, 1.84, 1.83, -0.2, 1.77, 1.76, 1.98, 1.98, 1.95], "structure": {"cell_A": [[8.298, 0.0, 0.0], [-4.149, 7.187, 0.0], [0.0, 0.0, 48.0]], "symbols": "S S S Cd Cd Cd Cd S S S S Cd Cd Cd Cd S S S S Cd Cd Cd Cd S S S S Cd Cd Cd Cd S S S S Cd Cd Cd Cd S S S S Cd Cd Cd Cd S S S S Cd Cd Cd Cd S Y Co Co Co Co Co Y Co Co Co Co Co Y Co Co Co Co Co Y Co Co Co Co Co Y Co Co Co Co Co Y Co Co Co Co Co Y Co Co Co Co Co Y Co Co Co Co Co Y Co Co Co Co Co", "substrate_atoms": 56, "positions_from_the_learned_potential_A": [[4.18, 4.82, 7.23], [2.06, 1.14, 7.22], [-0.06, 4.82, 7.23], [2.06, 5.55, 8.2], [3.75, 2.62, 8.2], [-2.09, 5.99, 8.18], [0.37, 2.62, 8.21], [2.07, 6.0, 10.69], [4.15, 2.4, 10.69], [-2.08, 5.99, 10.75], [-0.01, 2.4, 10.7], [6.21, 1.2, 11.53], [4.15, 4.8, 11.53], [2.07, 1.19, 11.53], [-0.02, 4.8, 11.53], [6.22, 1.2, 14.07], [4.15, 4.79, 14.07], [2.07, 1.2, 14.07], [-0.0, 4.79, 14.07], [2.07, 5.99, 14.91], [4.15, 2.4, 14.91], [-2.07, 5.99, 14.91], [-0.0, 2.4, 14.91], [2.07, 5.99, 17.45], [4.15, 2.4, 17.45], [-2.07, 5.99, 17.45], [-0.0, 2.4, 17.45], [6.22, 1.2, 18.29], [4.15, 4.79, 18.29], [2.07, 1.2, 18.29], [-0.0, 4.79, 18.29], [6.22, 1.2, 20.83], [4.15, 4.79, 20.83], [2.07, 1.2, 20.83], [-0.0, 4.79, 20.83], [2.07, 5.99, 21.67], [4.15, 2.4, 21.67], [-2.07, 5.99, 21.67], [-0.0, 2.4, 21.67], [2.07, 5.99, 24.21], [4.15, 2.4, 24.21], [-2.07, 5.99, 24.21], [-0.0, 2.4, 24.21], [6.22, 1.19, 24.99], [4.16, 4.8, 25.04], [2.09, 1.18, 25.05], [-0.01, 4.81, 25.08], [6.32, 1.16, 27.53], [4.14, 4.69, 27.58], [2.14, 1.05, 27.59], [-0.17, 4.95, 27.6], [2.08, 5.94, 28.35], [4.27, 2.27, 28.45], [-2.42, 5.98, 28.9], [0.09, 2.47, 27.97], [1.39, 3.36, 30.18], [-3.03, 5.92, 40.78], [3.89, 3.52, 40.78], [2.5, 5.92, 40.78], [1.12, 5.92, 38.78], [3.19, 2.32, 38.78], [3.19, 4.72, 38.78], [-3.03, 5.92, 36.78], [3.89, 3.52, 36.78], [2.5, 5.92, 36.78], [1.12, 5.92, 34.78], [3.19, 2.32, 34.78], [3.19, 4.72, 34.78], [-3.03, 5.92, 32.78], [3.89, 3.52, 32.78], [2.5, 5.92, 32.78], [1.12, 5.92, 30.77], [3.19, 2.32, 30.77], [3.19, 4.72, 30.77], [5.27, 1.12, 40.78], [-0.26, 5.92, 40.78], [2.5, 1.12, 40.78], [1.12, 1.12, 38.78], [-0.96, 4.72, 38.78], [-0.96, 7.11, 38.78], [5.27, 1.12, 36.78], [-0.26, 5.92, 36.78], [2.5, 1.12, 36.78], [1.12, 1.12, 34.78], [-0.96, 4.72, 34.78], [-0.96, 7.11, 34.78], [5.27, 1.12, 32.78], [-0.26, 5.92, 32.78], [2.5, 1.12, 32.78], [1.12, 1.12, 30.77], [-0.96, 4.72, 30.77], [-0.96, 7.11, 30.77], [1.12, 3.52, 40.78], [-0.26, 1.12, 40.78], [-1.65, 3.52, 40.78], [5.27, 3.52, 38.78], [3.19, 7.11, 38.78], [-0.96, 2.32, 38.78], [1.12, 3.52, 36.78], [-0.26, 1.12, 36.78], [-1.65, 3.52, 36.78], [5.27, 3.52, 34.78], [3.19, 7.11, 34.78], [-0.96, 2.32, 34.78], [1.12, 3.52, 32.78], [-0.26, 1.12, 32.78], [-1.65, 3.52, 32.78], [5.27, 3.52, 30.77], [3.19, 7.11, 30.77], [-0.96, 2.32, 30.77]], "relaxed_positions_A": [[4.18, 4.82, 7.23], [2.06, 1.14, 7.22], [-0.06, 4.82, 7.23], [2.06, 5.55, 8.2], [3.75, 2.62, 8.2], [-2.09, 5.99, 8.18], [0.37, 2.62, 8.21], [2.07, 6.0, 10.69], [4.15, 2.4, 10.69], [-2.08, 5.99, 10.75], [-0.01, 2.4, 10.7], [6.21, 1.2, 11.53], [4.15, 4.8, 11.53], [2.07, 1.19, 11.53], [-0.02, 4.8, 11.53], [6.22, 1.2, 14.07], [4.15, 4.79, 14.07], [2.07, 1.2, 14.07], [0.0, 4.79, 14.07], [2.07, 5.99, 14.91], [4.15, 2.4, 14.91], [-2.07, 5.99, 14.91], [0.0, 2.4, 14.91], [2.07, 5.99, 17.45], [4.15, 2.4, 17.45], [-2.07, 5.99, 17.45], [0.0, 2.4, 17.45], [6.22, 1.2, 18.29], [4.15, 4.79, 18.29], [2.07, 1.2, 18.29], [0.0, 4.79, 18.29], [6.22, 1.2, 20.83], [4.15, 4.79, 20.83], [2.07, 1.2, 20.83], [0.0, 4.79, 20.83], [2.07, 5.99, 21.67], [4.15, 2.4, 21.67], [-2.07, 5.99, 21.67], [0.0, 2.4, 21.67], [2.07, 5.99, 24.21], [4.15, 2.4, 24.21], [-2.07, 5.99, 24.21], [0.0, 2.4, 24.21], [6.21, 1.19, 25.02], [4.16, 4.8, 25.09], [2.09, 1.18, 25.05], [-0.01, 4.82, 25.04], [6.26, 1.24, 27.56], [4.14, 4.77, 27.63], [2.15, 1.09, 27.58], [-0.1, 4.99, 27.57], [2.08, 6.05, 28.52], [4.2, 2.34, 28.58], [-2.25, 5.95, 28.92], [0.1, 2.51, 27.92], [1.27, 3.23, 30.27], [-2.89, 5.7, 40.96], [4.03, 3.3, 40.96], [2.65, 5.7, 40.96], [1.26, 5.7, 38.96], [3.34, 2.1, 38.96], [3.34, 4.5, 38.96], [-2.89, 5.7, 36.96], [4.03, 3.3, 36.96], [2.65, 5.7, 36.96], [1.29, 5.68, 34.99], [3.32, 2.08, 34.98], [3.35, 4.5, 34.93], [-2.87, 5.7, 32.71], [4.11, 3.34, 32.94], [2.69, 5.75, 32.96], [1.29, 5.57, 31.06], [3.27, 2.14, 31.09], [3.4, 4.5, 30.69], [5.41, 0.91, 40.96], [-0.12, 5.7, 40.96], [2.65, 0.91, 40.96], [1.26, 0.91, 38.96], [-0.81, 4.5, 38.96], [-0.81, 6.89, 38.96], [5.41, 0.91, 36.96], [-0.12, 5.7, 36.96], [2.65, 0.91, 36.96], [1.26, 0.9, 34.95], [-0.82, 4.51, 34.95], [-0.81, 6.87, 34.98], [5.42, 0.9, 33.02], [-0.14, 5.76, 33.01], [2.67, 0.82, 32.99], [1.29, 0.81, 30.79], [-0.81, 4.49, 30.84], [-0.7, 6.91, 31.03], [1.26, 3.3, 40.96], [-0.12, 0.91, 40.96], [-1.5, 3.3, 40.96], [5.41, 3.3, 38.96], [3.34, 6.89, 38.96], [-0.81, 2.1, 38.96], [1.26, 3.3, 36.96], [-0.12, 0.91, 36.96], [-1.5, 3.3, 36.96], [5.39, 3.31, 34.95], [3.37, 6.9, 34.95], [-0.83, 2.12, 34.99], [1.25, 3.29, 33.01], [-0.16, 0.85, 32.96], [-1.58, 3.32, 32.97], [5.42, 3.17, 30.98], [3.3, 6.88, 30.95], [-0.75, 2.09, 31.04]], "largest_force_eV_per_A": 0.073}, "notes_on_the_results": {"warnings": ["The slab of CdS carries a field, by which its levels are put 0.17 eV higher at the interface than in its middle. The values are less sure for that.", "CdS's bare levels, and so the dipole, are those of its partly filled plane, and may be far from a real surface's. So may the line-up, where the crystals hardly bond.", "The joined cell has rearranged, moving an atom of S in CdS by 1.7 Å, and another search could end elsewhere.", "Alone, the slab of CdS has rearranged, moving an atom of S by 2.5 Å. Its bare levels are that slab's, and the work is measured against it."]}, "run_times": ["structure search with the learned potential PET-MAD and D3 (110 atoms): 250 s on 16 vCPUs (AMD EPYC).", "r²SCAN+rVV10 potentials and edges of a bulk crystal in our DFT code (4 atoms): 5 s on 16 vCPUs (Intel Xeon).", "HSE06 band edges of a bulk crystal in our DFT code (4 atoms): 23 s on 16 vCPUs (Intel Xeon).", "r²SCAN+rVV10 relaxation of a slab in our DFT code, 10 runs (54 to 110 atoms): 40 to 4,122 s each on 16 vCPUs (AMD EPYC, Intel Xeon).", "r²SCAN+rVV10 single point of a slab in our DFT code, 3 runs (110 atoms): 367 to 1,158 s each on 60 vCPUs (AMD EPYC, Intel Xeon).", "r²SCAN+rVV10 single point of a slab in our DFT code, 4 runs (54 to 56 atoms): 65 to 345 s each on 16 vCPUs (AMD EPYC, Intel Xeon)."]}